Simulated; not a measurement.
{"material": "P-6m2 WN(10-12) on F-43m AlAs(100)", "family": "metals on semiconductors and insulators", "design": {"substrate": "AlAs", "film": "WN", "fit": 1}, "method": "One abrupt interface between two stoichiometric slabs in vacuum, at 0 K, with the film strained to the substrate. Indices are on the axes of each space group's standard setting. Each crystal was relaxed beforehand in r²SCAN+rVV10 in VASP. The learned potential PET-MAD ranked its faces and endings, and with D3 chose the arrangement, and but for magnetic metals and some other magnets set the film's thinning and inner displacements and each slab's far face, which DFT holds as they are. r²SCAN+rVV10 in our DFT code (PAW, 480 eV, dipole correction) relaxed up to 6 Å on each side of the interface, and the same atoms of each slab alone, for up to three pairs of endings. The values are those of the pair with the highest work of separation less the cost of its two cuts, which is the potential's less what the bare slabs gain in DFT. Band edges are those of the unstrained bulk crystals in HSE06, plus any spin–orbit shift from r²SCAN in VASP, lined up by the atoms' potentials in each slab's middle, and followed to the interface along any field there.", "check_against_measurements": {"summary": "The barriers were compared with published measurements on 249 pairs, whatever face was measured and with a pair's two barriers related by its measured gap, and were 0.45 eV off for electrons and 0.53 for holes (root mean square), with the largest misses on wide gaps. Their differences between two substrates under one metal beat predicting none, though for electrons only narrowly without the gaps of over 5 eV, but those between two metals on one substrate didn't: they were 0.44 eV off against 0.38, though 70% of those measured at 0.2 eV or more had the right sign. The works were compared with those of 62 pairs, mostly from liquid drops on ceramics or glass and then raised by 28% (the median by which the solid metals' calculated surface energies exceed their liquids' measured surface tensions), and were 0.76 J/m² too high on average, most of all on nitrides, SiC and diamond, and their differences were worse than predicting none (1.04 against 0.54 J/m²). The dipole is unchecked. Where two metals' barriers were calculated to differ by 0.65 eV or more, the measured difference was typically a third of that, so a ranking of metals is the calculation's, and may not hold in real contacts. The 25 electron barriers that were calculated at 0.6 eV or less, with 1.5 eV or more for holes, were 0.5 eV too low on average. About a fifth of the library was added after this comparison: most of its magnets, ordered alloys and semimetals, every crystal of over 24 atoms, and those with Pr, Nd or a noble gas. Eleven electron barriers with those metals, seven of them Cr's, were then 0.77 eV off, or 0.43 without Cr on BN, which was 2.2 eV too low. Three more were stopped unfinished.", "properties": {"electron barrier": {"bar": "missed, with an error in a change of substrate of 0.63 eV, against a bar of 0.40 and 1.31 for predicting no change", "least_change_taken_as_resolved": "0.65 eV"}, "hole barrier": {"bar": "missed, with an error in a change of substrate of 0.80 eV, against a bar of 0.40 and 1.71 for predicting no change", "least_change_taken_as_resolved": "0.8 eV"}}, "failed": {"a barrier's change between two metals on one substrate": "an error of 0.44 eV, against a bar of 0.40 and 0.38 for predicting no change", "work of separation": "an error in a change of 1.04 J/m², against a bar of 0.45 and 0.54 for predicting no change"}}, "known_limit": "Against measurements of liquid metals on crystals with a gap, this method's works of separation did worse than predicting no change. They are those of ideal, clean faces, and can be many times the measured ones, above all on diamond, SiC and nitrides. Our DFT code often warns that a k-mesh, which is shifted off Γ, lacks the crystal's symmetry. For 107 bulk crystals with that warning, the HSE06 gaps were within 0.1 eV of VASP's. Its effect on the slabs is untested.", "warnings": ["Nothing tests how far the two crystals would react in time, or whether this interface could be grown. Other faces, endings or oxygen contents can give very different values."], "caution": "Some of these results are doubtful; see the notes after them.", "substrate": {"formula": "AlAs", "space_group": "F-43m", "lattice_lengths_A": [5.667, 5.667, 5.667], "face": "(100)", "cells_in_the_ending": 2, "outer_planes_before_relaxing": "As, Al₂ at 1.4 Å, As₂ at 2.8 Å", "on_the_relaxed_bare_face": "each element's outermost atom lies at a depth of 0.0 Å for As and 1.8 Å for Al", "hse06_gap_eV": 1.98, "r2scan_rvv10_gap_without_spin_orbit_coupling_eV": 1.76, "spin_orbit_coupling_included": true, "bare_ionisation_energy_eV": 6.67, "bare_electron_affinity_eV": 4.69}, "film": {"formula": "WN", "space_group": "P-6m2", "lattice_lengths_A": [2.845, 2.845, 2.888], "face": "(10-12)", "cells_in_the_ending": 1, "outer_planes_before_relaxing": "W, N at 0.8 Å, W at 1.2 Å, N at 2.1 Å", "on_the_relaxed_bare_face": "each element's outermost atom lies at a depth of 0.0 Å for W and 0.7 Å for N", "note": "The lattice lengths are the unstrained crystal's, and the bare levels the strained film's.", "bare_work_function_eV": 4.4}, "fit": "2 cells of WN(10-12) on 2 of AlAs(100), with [10-1-1] along [001], in 32.1 Å² and 68 atoms; the film is strained by −0.4% and −0.8% in the plane and +0.8% along its normal", "values": {"electron_barrier_eV": 1.11, "hole_barrier_eV": 0.87, "work_of_separation_J_per_m2": 3.2, "shortest_distance_across_A": 2.52, "interface_dipole_eV": -1.4}, "standard_errors": {"work_of_separation_J_per_m2": 0.24, "electron_barrier_eV": 0.4, "hole_barrier_eV": 0.4, "interface_dipole_eV": 0.86, "shortest_distance_across_A": 0.01}, "definitions": {"electron_barrier_eV": "The substrate's conduction edge less the Fermi level.", "hole_barrier_eV": "The Fermi level less the substrate's valence edge.", "work_of_separation_J_per_m2": "The energy to part the interface into two relaxed slabs, with the film still strained.", "shortest_distance_across_A": "The shortest distance between an atom of the substrate and one of the film.", "interface_dipole_eV": "How far joining raises the film's levels against the substrate's, from where a common vacuum level puts them.", "standard_errors": "Rough allowances for tied endings, a field in a slab, charge in r²SCAN's bands or a semimetal's gap on the k-mesh. They aren't statistical, and leave out the method's own error."}, "search": ["the learned potential PET-MAD, with D3's dispersion, relaxed 32 placings of 2 pairs of endings, and has a work of separation of 3.21 J/m² for this one", "AlAs(100) is made neutral by a partly filled outer plane, and ends, before relaxing and in 2 cells of its face, in As, Al₂ at 1.4 Å, As₂ at 2.8 Å", "WN ends, before relaxing and in one cell of its face, in W, N at 0.8 Å, W at 1.2 Å, N at 2.1 Å"], "other_endings": ["in the same DFT with AlAs ending in Al, As₂ at 1.4 Å, Al₂ at 2.8 Å, which ranks 0.16 J/m² behind: electron barrier 0.32 eV, hole barrier 1.66 eV, dipole +0.33 eV and work of separation 2.73 J/m², with a bare ionisation energy of 5.73 eV for AlAs and W–Al nearest across (its joined cell's furthest atom, of Al, moved 1.76 Å; less sure, for a field in a slab, a rearranged joined cell and a rearranged bare slab)", "another pair of endings ties with the first, in this ranking or in the potential's alone, so its values could have come first"], "bonding": "shortest distance across 2.52 Å (W–As, the film's atom first); contacts within 1.17 times their covalent radii and 0.7 Å of both atoms' shortest: W–As 9.3 per nm² at 2.52–2.63 Å, W–Al 12.5 per nm² at 2.61–3.07 Å", "structure": {"cell_A": [[4.007, 4.007, 0.0], [-4.007, 4.007, 0.0], [0.0, 0.0, 46.08]], "symbols": "As Al Al As As Al Al As As Al Al As As Al Al As As Al Al As As Al Al As As Al Al As N W N W N W N W N W N W N W N W N W N W N W N W N W N W N W N W N W N W N W N W", "substrate_atoms": 28, "positions_from_the_learned_potential_A": [[-2.0, 3.98, 6.78], [-3.48, 4.01, 8.58], [-0.53, 4.01, 8.58], [-0.0, 6.01, 9.9], [0.0, 2.0, 9.89], [2.0, 2.03, 11.32], [2.0, 5.99, 11.32], [-2.0, 4.01, 12.73], [2.0, 4.01, 12.73], [-0.0, 0.0, 14.15], [0.0, 4.01, 14.15], [-0.0, 6.01, 15.57], [0.0, 2.0, 15.57], [-2.0, 6.01, 16.98], [-2.0, 2.0, 16.98], [-2.0, 4.01, 18.4], [2.0, 4.01, 18.4], [-0.0, 0.0, 19.82], [0.0, 4.01, 19.82], [-0.01, 6.01, 21.26], [0.01, 2.0, 21.21], [1.97, 2.0, 22.66], [-1.96, 2.03, 22.61], [-2.02, 3.99, 24.06], [2.01, 4.04, 24.02], [-0.04, 7.56, 25.45], [-0.0, 4.38, 25.44], [0.19, 2.04, 26.54], [1.03, 3.1, 39.3], [-0.77, 3.3, 38.56], [1.77, 5.84, 38.13], [-0.22, 5.86, 37.5], [0.25, 2.31, 36.93], [-1.76, 2.31, 36.15], [0.77, 4.83, 35.81], [-1.24, 4.83, 34.94], [-0.75, 1.31, 34.52], [1.24, 5.31, 33.7], [-0.26, 3.8, 33.28], [-2.25, 3.8, 32.47], [2.24, 4.3, 32.03], [0.24, 4.28, 31.19], [-1.26, 2.79, 30.8], [0.75, 6.8, 29.99], [1.23, 3.3, 29.51], [-0.75, 3.31, 28.59], [1.77, 5.85, 28.39], [-0.22, 5.88, 27.55], [-0.97, 5.11, 39.3], [1.23, 1.3, 38.56], [3.77, 3.84, 38.13], [1.79, 3.85, 37.5], [-1.75, 4.32, 36.93], [0.24, 0.3, 36.15], [2.77, 2.83, 35.81], [0.77, 2.83, 34.94], [-2.76, 3.31, 34.52], [3.25, 3.3, 33.7], [1.74, 1.8, 33.28], [-0.26, 1.81, 32.46], [0.24, 6.3, 32.04], [2.23, 2.3, 31.2], [0.74, 0.79, 30.83], [2.73, 4.81, 29.99], [-0.76, 5.29, 29.6], [1.29, 1.3, 28.69], [3.8, 3.84, 28.47], [1.8, 3.81, 27.53]], "relaxed_positions_A": [[-2.0, 3.98, 6.78], [-3.48, 4.01, 8.58], [-0.53, 4.01, 8.58], [0.0, 6.01, 9.9], [0.0, 2.0, 9.89], [2.0, 2.03, 11.32], [2.0, 5.99, 11.32], [-2.0, 4.01, 12.73], [2.0, 4.01, 12.73], [0.0, 0.0, 14.15], [0.0, 4.01, 14.15], [0.0, 6.01, 15.57], [0.0, 2.0, 15.57], [-2.0, 6.01, 16.98], [-2.0, 2.0, 16.98], [-2.0, 4.01, 18.4], [2.0, 4.01, 18.4], [0.0, 0.0, 19.82], [0.0, 4.01, 19.82], [-0.01, 6.01, 21.25], [0.01, 2.0, 21.2], [1.96, 1.98, 22.67], [-1.97, 2.02, 22.62], [-2.03, 3.98, 24.09], [1.99, 4.03, 24.02], [-0.07, 7.57, 25.47], [0.0, 4.35, 25.47], [0.2, 2.02, 26.58], [1.05, 3.12, 39.36], [-0.75, 3.32, 38.63], [1.79, 5.86, 38.2], [-0.2, 5.88, 37.57], [0.27, 2.33, 37.0], [-1.74, 2.32, 36.22], [0.78, 4.85, 35.88], [-1.22, 4.85, 35.01], [-0.73, 1.33, 34.59], [1.26, 5.32, 33.76], [-0.25, 3.82, 33.34], [-2.23, 3.81, 32.52], [2.23, 4.29, 32.07], [0.22, 4.28, 31.25], [-1.25, 2.8, 30.81], [0.76, 6.8, 30.03], [1.22, 3.29, 29.58], [-0.76, 3.29, 28.67], [1.76, 5.84, 28.42], [-0.19, 5.9, 27.56], [-0.95, 5.13, 39.36], [1.25, 1.32, 38.63], [3.79, 3.85, 38.2], [1.81, 3.87, 37.57], [-1.73, 4.33, 37.0], [0.26, 0.32, 36.22], [2.79, 2.85, 35.88], [0.79, 2.85, 35.01], [-2.74, 3.33, 34.59], [3.26, 3.32, 33.76], [1.76, 1.81, 33.34], [-0.24, 1.83, 32.51], [0.25, 6.31, 32.08], [2.24, 2.29, 31.25], [0.74, 0.79, 30.87], [2.74, 4.83, 30.04], [-0.77, 5.29, 29.63], [1.25, 1.29, 28.75], [3.78, 3.84, 28.53], [1.77, 3.81, 27.62]], "largest_force_eV_per_A": 0.047}, "notes_on_the_results": {"warnings": ["The slab of AlAs carries a field, by which its levels are put 0.19 eV higher at the interface than in its middle. The values are less sure for that.", "Alone, the slab of AlAs has states deep in its gap, as a face that isn't fully reconstructed does. Its bare levels, the dipole and the work may therefore be far from a real surface's, and so may the line-up where the crystals hardly bond."]}, "run_times": ["structure search with the learned potential PET-MAD and D3 (68 atoms): 100 s on 16 vCPUs (Intel Xeon).", "r²SCAN+rVV10 potentials and edges of a bulk crystal in our DFT code (2 atoms): 4 s on 16 vCPUs (AMD EPYC).", "HSE06 band edges of a bulk crystal in our DFT code (2 atoms): 6 s on 16 vCPUs (AMD EPYC).", "r²SCAN+rVV10 relaxation of a slab in our DFT code, 5 runs (28 to 68 atoms): 32 to 626 s each on 16 vCPUs (AMD EPYC, Intel Xeon).", "r²SCAN+rVV10 single point of a slab in our DFT code, 5 runs (28 to 68 atoms): 25 to 141 s each on 16 vCPUs (AMD EPYC, Intel Xeon)."]}